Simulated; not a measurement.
{"material": "Pm-3m FeCo(110) on Fm-3m Li₂Te(111)", "family": "metals on semiconductors and insulators", "design": {"substrate": "Li2Te", "film": "FeCo", "fit": 1}, "method": "One abrupt interface between two stoichiometric slabs in vacuum, at 0 K, with the film strained to the substrate. Indices are on the axes of each space group's standard setting. Each crystal was relaxed beforehand in r²SCAN+rVV10 in VASP. The learned potential PET-MAD ranked its faces and endings, and with D3 chose the arrangement, and but for magnetic metals and some other magnets set the film's thinning and inner displacements and each slab's far face, which DFT holds as they are. r²SCAN+rVV10 in our DFT code (PAW, 480 eV, dipole correction) relaxed up to 6 Å on each side of the interface, and the same atoms of each slab alone, for up to three pairs of endings. The values are those of the pair with the highest work of separation less the cost of its two cuts, which is the potential's less what the bare slabs gain in DFT. Band edges are those of the unstrained bulk crystals in HSE06, plus any spin–orbit shift from r²SCAN in VASP, lined up by the atoms' potentials in each slab's middle, and followed to the interface along any field there.", "check_against_measurements": {"summary": "The barriers were compared with published measurements on 249 pairs, whatever face was measured and with a pair's two barriers related by its measured gap, and were 0.45 eV off for electrons and 0.53 for holes (root mean square), with the largest misses on wide gaps. Their differences between two substrates under one metal beat predicting none, though for electrons only narrowly without the gaps of over 5 eV, but those between two metals on one substrate didn't: they were 0.44 eV off against 0.38, though 70% of those measured at 0.2 eV or more had the right sign. The works were compared with those of 62 pairs, mostly from liquid drops on ceramics or glass and then raised by 28% (the median by which the solid metals' calculated surface energies exceed their liquids' measured surface tensions), and were 0.76 J/m² too high on average, most of all on nitrides, SiC and diamond, and their differences were worse than predicting none (1.04 against 0.54 J/m²). The dipole is unchecked. Where two metals' barriers were calculated to differ by 0.65 eV or more, the measured difference was typically a third of that, so a ranking of metals is the calculation's, and may not hold in real contacts. The 25 electron barriers that were calculated at 0.6 eV or less, with 1.5 eV or more for holes, were 0.5 eV too low on average. About a fifth of the library was added after this comparison: most of its magnets, ordered alloys and semimetals, every crystal of over 24 atoms, and those with Pr, Nd or a noble gas. Eleven electron barriers with those metals, seven of them Cr's, were then 0.77 eV off, or 0.43 without Cr on BN, which was 2.2 eV too low. Three more were stopped unfinished.", "properties": {"electron barrier": {"bar": "missed, with an error in a change of substrate of 0.63 eV, against a bar of 0.40 and 1.31 for predicting no change", "least_change_taken_as_resolved": "0.65 eV"}, "hole barrier": {"bar": "missed, with an error in a change of substrate of 0.80 eV, against a bar of 0.40 and 1.71 for predicting no change", "least_change_taken_as_resolved": "0.8 eV"}}, "failed": {"a barrier's change between two metals on one substrate": "an error of 0.44 eV, against a bar of 0.40 and 0.38 for predicting no change", "work of separation": "an error in a change of 1.04 J/m², against a bar of 0.45 and 0.54 for predicting no change"}}, "known_limit": "Against measurements of liquid metals on crystals with a gap, this method's works of separation did worse than predicting no change. They are those of ideal, clean faces, and can be many times the measured ones, above all on diamond, SiC and nitrides. Our DFT code often warns that a k-mesh, which is shifted off Γ, lacks the crystal's symmetry. For 107 bulk crystals with that warning, the HSE06 gaps were within 0.1 eV of VASP's. Its effect on the slabs is untested.", "warnings": ["Nothing tests how far the two crystals would react in time, or whether this interface could be grown. Other faces, endings or oxygen contents can give very different values."], "substrate": {"formula": "Li2Te", "space_group": "Fm-3m", "lattice_lengths_A": [6.484, 6.484, 6.484], "face": "(111)", "cells_in_the_ending": 1, "outer_planes_before_relaxing": "Li, Te at 0.9 Å, Li at 1.9 Å", "on_the_relaxed_bare_face": "each element's outermost atom lies at a depth of 0.0 Å for Li and 0.7 Å for Te", "hse06_gap_eV": 2.92, "r2scan_rvv10_gap_without_spin_orbit_coupling_eV": 2.86, "spin_orbit_coupling_included": true, "bare_ionisation_energy_eV": 4.58, "bare_electron_affinity_eV": 1.66}, "film": {"formula": "FeCo", "space_group": "Pm-3m", "lattice_lengths_A": [2.828, 2.828, 2.828], "face": "(110)", "cells_in_the_ending": 1, "outer_planes_before_relaxing": "FeCo, FeCo at 2.0 Å", "on_the_relaxed_bare_face": "each element's outermost atom lies at a depth of 0.0 Å for Fe and 0.1 Å for Co", "note": "The lattice lengths are the unstrained crystal's, and the bare levels the strained film's.", "bare_work_function_eV": 5.0}, "fit": "8 cells of FeCo(110) on 5 of Li₂Te(111), with [1-10] along [1-21], in 91.0 Å² and 171 atoms; the film is strained by +1.3% and −0.7% in the plane and −0.3% along its normal", "values": {"electron_barrier_eV": 0.97, "hole_barrier_eV": 1.95, "work_of_separation_J_per_m2": 0.94, "shortest_distance_across_A": 2.38, "interface_dipole_eV": 2.37}, "standard_errors": {}, "definitions": {"electron_barrier_eV": "The substrate's conduction edge less the Fermi level.", "hole_barrier_eV": "The Fermi level less the substrate's valence edge.", "work_of_separation_J_per_m2": "The energy to part the interface into two relaxed slabs, with the film still strained.", "shortest_distance_across_A": "The shortest distance between an atom of the substrate and one of the film.", "interface_dipole_eV": "How far joining raises the film's levels against the substrate's, from where a common vacuum level puts them."}, "search": ["the learned potential PET-MAD, with D3's dispersion, relaxed 32 placings, and has a work of separation of 0.90 J/m² for this one", "Li₂Te ends, before relaxing and in one cell of its face, in Li, Te at 0.9 Å, Li at 1.9 Å", "FeCo ends, before relaxing and in one cell of its face, in FeCo, FeCo at 2.0 Å", "the potential has no spin, and was given Cr in place of Fe and Ni in place of Co", "in the search, ferromagnetic FeCo kept its bulk's structure throughout"], "other_endings": [], "bonding": "shortest distance across 2.38 Å (Co–Li, the film's atom first); contacts within 1.17 times their covalent radii and 0.7 Å of both atoms' shortest: Co–Li 7.7 per nm² at 2.38–2.87 Å, Fe–Te 6.6 per nm² at 2.90–3.06 Å, Fe–Li 6.6 per nm² at 2.91–2.97 Å, Co–Te 1.1 per nm² at 3.05 Å", "structure": {"cell_A": [[0.0, 7.941, 0.0], [-11.462, -3.971, 0.0], [0.0, 0.0, 43.2]], "symbols": "Li Te Li Li Te Li Li Te Li Li Te Li Li Te Li Li Te Li Li Te Li Li Te Li Li Te Li Li Te Li Li Te Li Li Te Li Li Te Li Li Te Li Li Te Li Li Te Li Li Te Li Li Te Li Li Te Li Li Te Li Li Te Li Li Te Li Li Te Li Li Te Li Li Te Li Fe Co Fe Co Fe Co Fe Co Fe Co Fe Co Fe Co Fe Co Fe Co Fe Co Fe Co Fe Co Fe Co Fe Co Fe Co Fe Co Fe Co Fe Co Fe Co Fe Co Fe Co Fe Co Fe Co Fe Co Fe Co Fe Co Fe Co Fe Co Fe Co Fe Co Fe Co Fe Co Fe Co Fe Co Fe Co Fe Co Fe Co Fe Co Fe Co Fe Co Fe Co Fe Co Fe Co Fe Co Fe Co Fe Co Fe Co Fe Co", "substrate_atoms": 75, "positions_from_the_learned_potential_A": [[-6.87, 1.33, 7.46], [-9.16, 2.65, 8.13], [-11.45, -3.97, 9.1], [-9.17, 2.65, 10.94], [-11.46, 3.97, 11.88], [-6.88, 1.32, 12.82], [-11.46, 3.97, 14.69], [-6.88, 1.32, 15.62], [-9.17, 2.65, 16.56], [-6.88, 1.32, 18.43], [-9.19, 2.64, 19.39], [-0.01, 7.93, 20.27], [-9.14, 2.63, 22.17], [-9.11, 0.0, 23.15], [-6.86, 1.46, 23.62], [-2.29, 1.33, 7.46], [-4.58, 2.65, 8.13], [-6.87, 3.98, 9.1], [-4.59, 2.65, 10.94], [-6.88, 3.97, 11.88], [-2.29, 1.32, 12.82], [-6.88, 3.97, 14.69], [-2.29, 1.32, 15.62], [-4.58, 2.65, 16.56], [-2.29, 1.32, 18.43], [-4.58, 2.65, 19.36], [-6.89, 3.97, 20.19], [-4.61, 2.67, 22.13], [-4.6, 0.04, 22.98], [-2.3, 1.32, 23.55], [-4.58, 5.3, 7.46], [-6.87, -1.32, 8.13], [-9.16, 0.0, 9.1], [-6.88, -1.32, 10.94], [-9.17, -0.0, 11.88], [-4.58, 5.29, 12.82], [-9.17, -0.0, 14.69], [-4.58, 5.29, 15.62], [-6.88, -1.32, 16.56], [-4.58, 5.29, 18.43], [-6.89, -1.32, 19.35], [-9.17, -0.0, 20.24], [-6.86, -1.31, 22.13], [-6.87, 4.01, 22.99], [-4.6, 5.45, 23.63], [-9.16, -2.64, 7.46], [-11.46, -1.32, 8.13], [-2.29, 3.98, 9.1], [-0.0, 2.65, 10.94], [-2.29, 3.97, 11.88], [-9.17, -2.65, 12.82], [-2.29, 3.97, 14.69], [-9.17, -2.65, 15.62], [-11.46, -1.32, 16.56], [-9.17, -2.65, 18.43], [-0.0, 2.64, 19.42], [-2.29, 3.97, 20.24], [-0.0, 2.6, 22.21], [-0.01, 7.88, 23.26], [-9.17, -2.67, 23.55], [-11.46, 1.33, 7.46], [-2.29, 6.62, 8.13], [-4.58, 0.0, 9.1], [-2.29, 6.62, 10.94], [-4.58, -0.0, 11.88], [-0.0, 5.29, 12.82], [-4.58, -0.0, 14.69], [-11.46, 1.32, 15.62], [-2.29, 6.62, 16.56], [-11.46, 1.32, 18.43], [-2.28, 6.61, 19.38], [-4.58, -0.0, 20.18], [-2.32, 6.6, 22.16], [-2.36, 3.97, 23.13], [-0.0, 5.16, 23.53], [-1.46, 1.74, 35.74], [-2.9, -0.24, 35.74], [-1.46, -0.24, 33.74], [-2.9, 1.74, 33.74], [-1.46, 1.74, 31.75], [-2.9, -0.24, 31.75], [-1.46, -0.24, 29.76], [-2.9, 1.74, 29.76], [-1.46, 1.74, 27.76], [-2.9, -0.24, 27.76], [-1.46, -0.24, 25.77], [-2.9, 1.74, 25.77], [-1.46, 5.71, 35.74], [-2.9, 3.73, 35.74], [-1.46, 3.73, 33.74], [-2.9, 5.71, 33.74], [-1.46, 5.71, 31.75], [-2.9, 3.73, 31.75], [-1.46, 3.73, 29.76], [-2.9, 5.71, 29.76], [-1.46, 5.71, 27.76], [-2.9, 3.73, 27.76], [-1.46, 3.73, 25.77], [-2.9, 5.71, 25.77], [-4.33, 1.74, 35.74], [-5.76, -0.24, 35.74], [-4.33, -0.24, 33.74], [-5.76, 1.74, 33.74], [-4.33, 1.74, 31.75], [-5.76, -0.24, 31.75], [-4.33, -0.24, 29.76], [-5.76, 1.74, 29.76], [-4.33, 1.74, 27.76], [-5.76, -0.24, 27.76], [-4.33, -0.24, 25.77], [-5.76, 1.74, 25.77], [-4.33, 5.71, 35.74], [-5.76, 3.73, 35.74], [-4.33, 3.73, 33.74], [-5.76, 5.71, 33.74], [-4.33, 5.71, 31.75], [-5.76, 3.73, 31.75], [-4.33, 3.73, 29.76], [-5.76, 5.71, 29.76], [-4.33, 5.71, 27.76], [-5.76, 3.73, 27.76], [-4.33, 3.73, 25.77], [-5.76, 5.71, 25.77], [-7.2, 1.74, 35.74], [-8.63, -0.24, 35.74], [-7.2, -0.24, 33.74], [-8.63, 1.74, 33.74], [-7.2, 1.74, 31.75], [-8.63, -0.24, 31.75], [-7.2, -0.24, 29.76], [-8.63, 1.74, 29.76], [-7.2, 1.74, 27.76], [-8.63, -0.24, 27.76], [-7.2, -0.24, 25.77], [-8.63, 1.74, 25.77], [-7.2, -2.23, 35.74], [-8.63, 3.73, 35.74], [-7.2, 3.73, 33.74], [-8.63, -2.23, 33.74], [-7.2, -2.23, 31.75], [-8.63, 3.73, 31.75], [-7.2, 3.73, 29.76], [-8.63, -2.23, 29.76], [-7.2, -2.23, 27.76], [-8.63, 3.73, 27.76], [-7.2, 3.73, 25.77], [-8.63, -2.23, 25.77], [-10.06, 1.74, 35.74], [-0.03, 3.73, 35.74], [-10.06, -0.24, 33.74], [-0.03, 5.71, 33.74], [-10.06, 1.74, 31.75], [-0.03, 3.73, 31.75], [-10.06, -0.24, 29.76], [-0.03, 5.71, 29.76], [-10.06, 1.74, 27.76], [-0.03, 3.73, 27.76], [-10.06, -0.24, 25.77], [-0.03, 5.71, 25.77], [-10.06, -2.23, 35.74], [-0.03, 7.7, 35.74], [-10.06, 3.73, 33.74], [-0.03, 1.74, 33.74], [-10.06, -2.23, 31.75], [-0.03, 7.7, 31.75], [-10.06, 3.73, 29.76], [-0.03, 1.74, 29.76], [-10.06, -2.23, 27.76], [-0.03, 7.7, 27.76], [-10.06, 3.73, 25.77], [-0.03, 1.74, 25.77]], "relaxed_positions_A": [[-6.87, 1.33, 7.46], [-9.16, 2.65, 8.13], [-11.45, -3.97, 9.1], [-9.17, 2.65, 10.94], [-11.46, 3.97, 11.88], [-6.88, 1.32, 12.82], [-11.46, 3.97, 14.69], [-6.88, 1.32, 15.62], [-9.17, 2.65, 16.56], [-6.88, 1.32, 18.43], [-9.19, 2.65, 19.38], [-0.0, 7.97, 20.34], [-9.17, 2.69, 22.22], [-9.11, 0.07, 23.21], [-6.78, 1.41, 23.84], [-2.29, 1.33, 7.46], [-4.58, 2.65, 8.13], [-6.87, 3.98, 9.1], [-4.59, 2.65, 10.94], [-6.88, 3.97, 11.88], [-2.29, 1.32, 12.82], [-6.88, 3.97, 14.69], [-2.29, 1.32, 15.62], [-4.58, 2.65, 16.56], [-2.29, 1.32, 18.43], [-4.57, 2.66, 19.34], [-6.89, 3.97, 20.23], [-4.59, 2.68, 22.13], [-4.59, 0.03, 22.98], [-2.37, 1.37, 23.84], [-4.58, 5.3, 7.46], [-6.87, -1.32, 8.13], [-9.16, 0.0, 9.1], [-6.88, -1.32, 10.94], [-9.17, 0.0, 11.88], [-4.58, 5.29, 12.82], [-9.17, 0.0, 14.69], [-4.58, 5.29, 15.62], [-6.88, -1.32, 16.56], [-4.58, 5.29, 18.43], [-6.89, -1.31, 19.34], [-9.17, 0.02, 20.32], [-6.87, -1.29, 22.14], [-6.87, 4.0, 22.98], [-4.67, 5.38, 23.84], [-9.16, -2.64, 7.46], [-11.46, -1.32, 8.13], [-2.29, 3.98, 9.1], [-0.0, 2.65, 10.94], [-2.29, 3.97, 11.88], [-9.17, -2.65, 12.82], [-2.29, 3.97, 14.69], [-9.17, -2.65, 15.62], [-11.46, -1.32, 16.56], [-9.17, -2.65, 18.43], [0.0, 2.65, 19.42], [-2.29, 3.99, 20.31], [-0.0, 2.7, 22.3], [-0.0, 8.01, 23.31], [-9.1, -2.61, 23.84], [-11.46, 1.33, 7.46], [-2.29, 6.62, 8.13], [-4.58, 0.0, 9.1], [-2.29, 6.62, 10.94], [-4.58, 0.0, 11.88], [0.0, 5.29, 12.82], [-4.58, 0.0, 14.69], [-11.46, 1.32, 15.62], [-2.29, 6.62, 16.56], [-11.46, 1.32, 18.43], [-2.27, 6.62, 19.38], [-4.58, -0.0, 20.22], [-2.3, 6.66, 22.21], [-2.35, 4.04, 23.18], [-0.0, 5.31, 23.83], [-1.46, 1.48, 35.96], [-2.89, -0.51, 35.96], [-1.46, -0.51, 33.96], [-2.89, 1.48, 33.96], [-1.46, 1.48, 31.97], [-2.89, -0.51, 31.97], [-1.46, -0.51, 29.97], [-2.88, 1.47, 29.99], [-1.44, 1.48, 27.98], [-2.89, -0.52, 27.97], [-1.46, -0.52, 25.94], [-2.9, 1.49, 26.2], [-1.46, 5.45, 35.96], [-2.89, 3.46, 35.96], [-1.46, 3.46, 33.96], [-2.89, 5.45, 33.96], [-1.46, 5.45, 31.97], [-2.89, 3.46, 31.97], [-1.45, 3.46, 29.97], [-2.89, 5.44, 30.0], [-1.48, 5.44, 27.99], [-2.89, 3.46, 28.0], [-1.46, 3.47, 25.88], [-2.88, 5.46, 26.05], [-4.32, 1.48, 35.96], [-5.76, -0.51, 35.96], [-4.32, -0.51, 33.96], [-5.76, 1.48, 33.96], [-4.32, 1.48, 31.97], [-5.76, -0.51, 31.97], [-4.32, -0.52, 29.97], [-5.76, 1.47, 30.0], [-4.33, 1.46, 28.02], [-5.75, -0.51, 27.99], [-4.34, -0.46, 25.82], [-5.75, 1.49, 26.15], [-4.32, 5.45, 35.96], [-5.76, 3.46, 35.96], [-4.32, 3.46, 33.96], [-5.76, 5.45, 33.96], [-4.32, 5.45, 31.97], [-5.76, 3.46, 31.97], [-4.33, 3.46, 29.97], [-5.75, 5.44, 30.0], [-4.31, 5.45, 27.96], [-5.76, 3.46, 27.99], [-4.33, 3.43, 26.01], [-5.76, 5.46, 26.15], [-7.19, 1.48, 35.96], [-8.62, -0.51, 35.96], [-7.19, -0.51, 33.96], [-8.62, 1.48, 33.96], [-7.19, 1.48, 31.97], [-8.62, -0.51, 31.97], [-7.19, -0.51, 29.97], [-8.62, 1.47, 29.99], [-7.2, 1.48, 27.96], [-8.63, -0.51, 28.0], [-7.18, -0.54, 26.01], [-8.63, 1.49, 26.04], [-7.19, -2.49, 35.96], [-8.62, 3.46, 35.96], [-7.19, 3.46, 33.96], [-8.62, -2.49, 33.96], [-7.19, -2.49, 31.97], [-8.62, 3.46, 31.97], [-7.19, 3.45, 29.97], [-8.63, -2.5, 29.99], [-7.18, -2.51, 28.02], [-8.62, 3.45, 27.97], [-7.17, 3.51, 25.82], [-8.61, -2.48, 26.2], [-10.05, 1.48, 35.96], [-0.02, 3.46, 35.96], [-10.05, -0.51, 33.96], [-0.02, 5.45, 33.96], [-10.05, 1.48, 31.97], [-0.02, 3.46, 31.97], [-10.06, -0.51, 29.97], [-0.02, 5.44, 29.99], [-10.03, 1.47, 27.99], [-0.03, 3.45, 27.97], [-10.06, -0.5, 25.89], [-0.03, 5.46, 26.21], [-10.05, -2.49, 35.96], [-0.02, 7.43, 35.96], [-10.05, 3.46, 33.96], [-0.02, 1.48, 33.96], [-10.05, -2.49, 31.97], [-0.02, 7.43, 31.97], [-10.05, 3.46, 29.97], [-0.02, 1.47, 30.0], [-10.07, -2.5, 27.98], [-0.02, 7.44, 27.99], [-10.05, 3.45, 25.94], [-0.02, 1.48, 26.01]], "largest_force_eV_per_A": 0.055}, "run_times": ["structure search with the learned potential PET-MAD and D3 (171 atoms): 148 s on 16 vCPUs (AMD EPYC).", "r²SCAN+rVV10 potentials and edges of a bulk crystal in our DFT code (3 atoms): 5 s on 16 vCPUs (AMD EPYC).", "HSE06 band edges of a bulk crystal in our DFT code (3 atoms): 6 s on 16 vCPUs (Intel Xeon).", "r²SCAN+rVV10 relaxation of a slab in our DFT code, 4 runs (75 to 171 atoms): 17 to 3,847 s each on 16 vCPUs (AMD EPYC, Intel Xeon).", "r²SCAN+rVV10 single point of a slab in our DFT code (171 atoms): 853 s on 60 vCPUs (Intel Xeon).", "r²SCAN+rVV10 single point of a slab in our DFT code, 2 runs (75 to 96 atoms): 38 to 204 s each on 16 vCPUs (AMD EPYC, Intel Xeon)."]}